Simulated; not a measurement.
{"subject": "a clean grain boundary", "material": "Al3Sc (L12)", "boundary": "Σ19 (331)[1-10] symmetric tilt boundary", "method": "Plane-wave PAW DFT in our DFT code, at 0 K, without vibrations or spin–orbit coupling. The cell is a periodic bicrystal of 104 atoms, with two equivalent boundaries about 13 Å apart. r²SCAN relaxed its atoms (to 0.01 eV/Å, from a shaken start in place of the program's test for saddles) and its third vector, with the other two held at r²SCAN's bulk lattice. The boundary's energy is the bicrystal's excess over the perfect crystal, on the same k-points in the plane. The work of separation is the energy to part one boundary into two faces in the same repeat, so it has no plastic work and no larger reconstruction. The faces are as the cut leaves them, and may keep part of the boundary. r²SCAN relaxed the faces on a coarser mesh, and their energy is on the bicrystal's. The values in PBEsol and RPBE are single points on r²SCAN's structures, scaled evenly to each method's own bulk volume. The bicrystal's mesh has 48 k-points, a Gaussian smearing of 0.15 eV is extrapolated to none, and the smooth cutoff's middle is 450 eV in r²SCAN, 450 eV in PBEsol and 450 eV in RPBE. The search for lower electronic states was on for these energies.", "search": "Potentials only proposed the structures. 620 trials, many with annealing, varied the grains' slide and the boundary's number of atoms, in repeats of up to 2 coincidence cells, at the crystal's own composition. Most ran on the learned potential NEP89, and the learned potential PET-MAD ranked the best. The first two searches, which were independent, ended on the same energy. r²SCAN relaxed 5 candidates, and this is the lowest that ended soundly, or the simplest within 0.003 J/m² plus 0.7% of it. The cut is the weakest that the potential found among 81 flat and wavy ones.", "lab_check": "Our energies of conducting compounds' boundaries have no lab check, as we found no usable measurement.", "our_tests": "These are of samples from all our crystals. Of 62 boundaries searched again, about three times as long and from other seeds, 4 fell by 3 to 5% in energy and no other by over 1%. In 30, grains 1.7 times as thick changed the energy by 1.3% on average (at most 6.5%), and the excess volume by 0.03 Å (10% of its mean). Relaxing 13 again, with no symmetry and the program's own tolerances and test for saddles, left 12 within 0.5%, while one grain of the other transformed. On six, VASP's r²SCAN was within 3% of our DFT code's in the work of separation, and in the energy within 4%, or 0.003 J/m² for a twin of 0.02.", "doubts": ["Its work of separation is an upper bound, as a larger repeat or a further search may find a weaker cut."], "geometry": {"relation": "The upper grain is the lower one turned by 180° about the boundary's normal.", "disorientation_deg": 26.5, "lower_grain's_directions": {"x": "[1-10]", "y": "[11-6]"}, "r²SCAN_lattice_constants_A": [4.087, 4.087, 4.087], "in_series": ["symmetric tilt about [1-10], at 153.5° (the tilt angle, which is 0° on (001))"]}, "boundary_energy_J_m2": {"r²SCAN": 1.101, "PBEsol": 1.078, "RPBE": 0.924}, "work_of_separation_J_m2": {"r²SCAN": 1.96, "PBEsol": 2.13, "RPBE": 1.65}, "agreement": "The methods agree on the sign of the boundary's energy, and span 16% of r²SCAN's value. The methods agree on the sign of the work of separation, and span 24% of r²SCAN's value.", "r²SCAN_form": {"about": "A bond joins unlike atoms within 3.61 Å, so any between like atoms go uncounted. An atom is disturbed if its nearest shells, of twelve or more atoms, lie, as a root mean square, over a tenth of the shortest bond from their places in either grain. A hole's radius is the distance from its middle to the nearest nucleus. Counts are for one boundary.", "excess_volume_A3_per_A2": 0.43, "repeat_in_coincidence_cells": 1, "repeat's_area_A2": 72.8, "the_boundary's_plane_is": "no mirror or glide plane", "disturbed_atoms_per_nm2": 33.0, "net_bonds_missing_per_nm2": 8.2, "bonds_cut_in_separation_per_nm2": 16.5, "shortest_distances_A": {"bicrystal": {"Al–Al": 2.63, "Al–Sc": 2.78, "Sc–Sc": 3.85}, "bulk": {"Al–Al": 2.89, "Al–Sc": 2.89, "Sc–Sc": 4.09}}, "roomiest_hole's_radius_A": {"bicrystal": 2.37, "bulk": 2.04}}, "r²SCAN_sites": {"about": "The 12 most disturbed of the boundary's unlike sites, and then the bulk's.", "columns": ["element", "height_over_the_boundary_A", "in_each_repeat", "bonds", "shortest_bond_A", "mean_bond_A", "voronoi_volume_A3", "bader_charge_e"], "rows": [["Al", 0.68, 1, 4, 2.78, 2.85, 17.6, -0.63], ["Sc", 0.71, 1, 10, 2.79, 2.85, 18.1, 1.25], ["Al", 0.79, 2, 3, 2.82, 2.85, 16.9, -0.75], ["Sc", -0.63, 1, 11, 2.78, 3.01, 20.3, 1.35], ["Al", -0.55, 2, 3, 2.91, 3.1, 19.1, -0.11], ["Al", -0.89, 1, 5, 2.79, 2.86, 19.2, -0.79], ["Al", -1.51, 1, 3, 2.89, 2.92, 18.5, -0.16], ["Al", -1.68, 2, 4, 2.83, 2.91, 17.9, -0.47], ["Sc", -1.68, 1, 11, 2.85, 2.9, 18.5, 1.31], ["Sc", 1.52, 1, 10, 2.82, 2.89, 19.0, 1.28], ["Al", 1.62, 1, 4, 2.9, 2.91, 18.3, -0.53], ["Al", 1.55, 2, 3, 2.87, 2.91, 18.5, -0.37], ["Sc", "bulk", null, 12, 2.89, 2.89, 17.1, 1.26], ["Al", "bulk", null, 4, 2.89, 2.89, 17.1, -0.42]]}, "r²SCAN_other_forms": [{"repeat_in_coincidence_cells": 1, "boundary_energy_J_m2": 1.115, "excess_volume_A3_per_A2": 0.29}, {"repeat_in_coincidence_cells": 2, "boundary_energy_J_m2": 1.118, "excess_volume_A3_per_A2": 0.52}], "r²SCAN_structure": {"about": "The relaxed bicrystal, in Cartesian Å. One boundary lies at z = 12.62, and the other at about 0.", "cell": [[5.779, 0.0, 0.0], [2.89, 12.596, 0.0], [0.0, 0.0, 25.232]], "atoms": ["Al 2.89 6.27 0.68", "Sc 5.78 5.98 0.71", "Al 4.35 12.43 0.79", "Al 7.21 12.43 0.79", "Sc 5.78 2.14 1.52", "Al 7.14 8.35 1.55", "Al 4.42 8.35 1.55", "Al 2.89 1.98 1.62", "Al 5.78 10.67 2.44", "Sc 2.89 10.62 2.47", "Al 4.29 4.35 2.48", "Al 1.49 4.35 2.48", "Al 4.34 0.40 3.46", "Al 1.44 0.40 3.46", "Sc 2.89 6.69 3.48", "Al 5.78 6.65 3.49", "Al 7.22 9.01 4.37", "Al 4.34 9.01 4.37", "Al 5.78 2.73 4.39", "Sc 2.89 2.72 4.44", "Al 2.89 11.31 5.32", "Sc 5.78 11.33 5.33", "Al 1.44 5.03 5.36", "Al 4.34 5.03 5.36", "Al 2.89 7.35 6.28", "Al 1.44 1.06 6.29", "Al 4.34 1.06 6.29", "Sc 5.78 7.35 6.29", "Al 7.21 9.68 7.21", "Al 4.35 9.68 7.21", "Sc 5.78 3.37 7.25", "Al 2.89 3.36 7.27", "Al 5.78 12.02 8.13", "Sc 2.89 12.01 8.18", "Al 4.34 5.67 8.20", "Al 1.44 5.67 8.20", "Sc 2.89 8.02 9.04", "Al 5.78 8.00 9.11", "Al 4.35 1.74 9.14", "Al 1.43 1.74 9.14", "Al 4.36 10.32 9.98", "Al 7.19 10.32 9.98", "Sc 2.89 4.01 10.13", "Al 5.78 4.03 10.19", "Sc 2.89 0.03 10.94", "Al 4.39 6.35 10.94", "Al 7.17 6.35 10.94", "Al 2.89 12.57 11.10", "Al 2.89 8.91 11.72", "Sc 5.78 8.77 11.98", "Al 4.38 2.43 12.07", "Al 1.40 2.43 12.07", "Al 5.78 6.33 13.30", "Sc 2.89 6.62 13.32", "Al 4.32 0.17 13.40", "Al 1.46 0.17 13.40", "Sc 2.89 10.46 14.13", "Al 1.53 4.24 14.17", "Al 4.25 4.24 14.17", "Al 5.78 10.62 14.24", "Al 2.89 1.93 15.06", "Sc 5.78 1.98 15.09", "Al 4.38 8.25 15.10", "Al 7.18 8.25 15.10", "Al 4.33 12.20 16.08", "Al 7.23 12.20 16.08", "Sc 5.78 5.91 16.10", "Al 2.89 5.94 16.10", "Al 1.45 3.59 16.98", "Al 4.33 3.59 16.98", "Al 2.89 9.87 17.00", "Sc 5.78 9.88 17.06", "Al 5.78 1.29 17.94", "Sc 2.89 1.26 17.95", "Al 7.23 7.57 17.98", "Al 4.33 7.57 17.98", "Al 5.78 5.24 18.89", "Al 7.23 11.53 18.91", "Al 4.33 11.53 18.91", "Sc 2.89 5.25 18.91", "Al 1.46 2.91 19.83", "Al 4.32 2.91 19.83", "Sc 2.89 9.23 19.87", "Al 5.78 9.24 19.88", "Al 2.89 0.58 20.75", "Sc 5.78 0.58 20.80", "Al 4.33 6.92 20.81", "Al 7.23 6.92 20.81", "Sc 5.78 4.58 21.66", "Al 2.89 4.60 21.73", "Al 4.32 10.86 21.76", "Al 7.24 10.86 21.76", "Al 4.30 2.27 22.59", "Al 1.47 2.27 22.59", "Sc 5.78 8.58 22.75", "Al 2.89 8.57 22.80", "Sc 5.78 12.57 23.56", "Al 4.28 6.24 23.56", "Al 1.50 6.24 23.56", "Al 5.78 0.02 23.72", "Al 5.78 3.69 24.34", "Sc 2.89 3.82 24.60", "Al 4.29 10.17 24.69", "Al 7.27 10.17 24.69"]}, "run_times": ["search for the boundary's low forms, on the learned potential NEP89 (in LAMMPS) and the learned potential PET-MAD, 2 runs: 388 to 589 s each on 16 vCPUs (AMD EPYC, Intel Xeon).", "r²SCAN relaxation of the bulk, in our DFT code (4 atoms): 14 s on 16 vCPUs (AMD EPYC).", "r²SCAN relaxation of one form of the boundary, with single points of it and of the perfect crystal, in our DFT code, 3 runs (104 atoms): 187 to 219 s each on 16 vCPUs (AMD EPYC).", "r²SCAN relaxation of one form of the boundary, with single points of it and of the perfect crystal, in our DFT code, 2 runs (208 to 216 atoms): 333 to 473 s each on 32 vCPUs (AMD EPYC).", "r²SCAN single points of the bicrystal and the perfect crystal, in our DFT code, 3 runs (104 to 216 atoms): 300 to 784 s each on 32 vCPUs (AMD EPYC, Intel Xeon).", "search for the weakest cut, on the learned potential PET-MAD (104 atoms): 78 s on 16 vCPUs (Intel Xeon).", "r²SCAN relaxation and single point of the cleaved cell, in our DFT code (104 atoms): 608 s on 32 vCPUs (Intel Xeon).", "PBEsol relaxation of the bulk, in our DFT code (4 atoms): 10 s on 16 vCPUs (AMD EPYC).", "PBEsol single points of the bicrystal and the perfect crystal, in our DFT code (104 atoms): 311 s on 16 vCPUs (AMD EPYC).", "PBEsol single point of the cleaved cell, in our DFT code (104 atoms): 160 s on 32 vCPUs (AMD EPYC).", "RPBE relaxation of the bulk, in our DFT code (4 atoms): 14 s on 16 vCPUs (AMD EPYC).", "RPBE single points of the bicrystal and the perfect crystal, in our DFT code (104 atoms): 366 s on 16 vCPUs (AMD EPYC).", "RPBE single point of the cleaved cell, in our DFT code (104 atoms): 207 s on 32 vCPUs (AMD EPYC)."]}